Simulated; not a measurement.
{"property": "how strain changes a point defect's energies", "host": "rutile SnO2", "formula": "SnO2", "defect": "Ga on a site of Sn paired with Ta on a site of Sn", "symbol": "Ga_Sn–Ta_Sn", "method": "Plane-wave PAW DFT, in a supercell of 120 sites with one k-point away from Γ, Gaussian smearing of 0.01 eV and no symmetry, at 0 K and without vibrations, dispersion or spin–orbit coupling. Each charge starts from its own lowest site, structure and spin, which a search of many sites, rebonded shapes and random moves had found in r²SCAN and HSE06, without strain and with an older build. HSE06 relaxed the atoms to 0.005 eV/Å without strain, and to 0.01 at each strain of the series. DD-r²SCAN, r²SCAN and HSEsol each moved the atoms again, without strain. Each method has its own lattice and elastic constants, and its cutoff's middle is 510 eV in HSE06, 570 eV in DD-r²SCAN, 570 eV in r²SCAN and 570 eV in HSEsol. DD-r²SCAN is a dielectric-dependent global hybrid on r²SCAN, whose 24.3% of exact exchange is the inverse of r²SCAN's optical permittivity. G₀W₀ gives only the slope of the host's gap, on r²SCAN's orbitals and lattice and among 4×4×4 k-points, and warned that its gap or screening isn't converged. Each relaxed cell was searched for lower electronic states, with an open shell's net spin held. A strained one starts from the unstrained structure and magnetic order, so another form may come lower under strain. Dipoles come from the stress less the perfect supercell's, averaged over the defect's own symmetry. Charged formation energies have Kumagai and Oba's correction, with r²SCAN's static permittivity and its slope in the strain. Their dipoles take the band edge's own slope, in place of the program's estimated offset.", "known_error": "Against measurements, and as a share of their mean size, HSE06 missed the volumes of 12 dopants in Si, Ge, GaAs and diamond by 20% on average, the pressure shifts of 16 levels in Si, Ge, GaAs and InP by 19%, and the traceless dipoles of 6 defects in Si and diamond by 26%, with every clear sign right. Most of those levels' shifts are largely the band's own. No other host was checked, and so no oxide or nitride.", "definitions": "Strain and stress are positive in tension. The conventional cell's a lies along x and its b in the plane of x and y, and tensors are listed as xx, yy, zz, yz, xz and xy. The elastic dipole is minus the formation energy's slope in the strain, with the atoms' chemical potentials fixed. The relaxation volume is that energy's slope in the pressure, where 1 Å³ is 6.24 meV/GPa. It's the crystal's change of volume at a fixed number of sites. An atom's listed neighbours are only its nearest, and may leave out bonds that are over about a tenth longer. A charged defect's values depend on where its electrons go, and have the Fermi level tied to the valence band's top unless they name the conduction band. Where a strain splits either edge, dipoles and slopes take its mean, while the series takes the highest valence state and the lowest conduction one. Under biaxial strain the crystal is a film on the named plane with a free face, and under uniaxial stress a bar along the named direction with free sides, both by linear elasticity. The values hold only for the printed form and its copies under the host's symmetry. Any form on an unlike site or along an unlike bond wasn't strained, though it can lie close in energy and have slopes of the other sign.", "notes": ["All the methods share a supercell and k-point that needn't have the host's symmetry. Where an unpaired electron has nearly equal orbitals to choose from, that can pick one or turn the dipole.", "r²SCAN has no value for the charge +1, since a carrier spread over the supercell."], "host_crystal": {"space_group": "P4_2/mnm", "a_b_c_Å": {"HSE06": [4.755, 4.755, 3.188], "DD-r²SCAN": [4.721, 4.721, 3.172], "r²SCAN": [4.76, 4.76, 3.201], "HSEsol": [4.718, 4.718, 3.172]}, "volume_per_atom_Å3": {"HSE06": 12.01, "DD-r²SCAN": 11.78, "r²SCAN": 12.08, "HSEsol": 11.77}, "bulk_modulus_GPa": {"HSE06": 206, "DD-r²SCAN": 227, "r²SCAN": 203, "HSEsol": 220}, "elastic_constants_in_HSE06_GPa": {"C11": 259, "C12": 173, "C13": 155, "C33": 454, "C44": 101, "C66": 206}, "band_gap_eV": {"HSE06": 2.94, "DD-r²SCAN": 4.32, "r²SCAN": 1.78, "HSEsol": 3.08}, "gap_under_pressure_meV_per_GPa": {"HSE06": 55.0, "DD-r²SCAN": 53.7, "r²SCAN": 53.5, "HSEsol": 53.4, "G₀W₀": 69.0}, "dipole_to_add_per_unit_charge_for_the_conduction_band_in_HSE06_eV": [10.5, 10.5, 15.2, 0.0, 0.0, 0.0]}, "states": [{"charge": 1, "net_spin_μB": 1, "structure_in_HSE06": {"point_group_within_0.04_Å": "m", "in_words": "One Ga has 4 O at 1.94 to 1.97 Å and 2 O at 2.15 to 2.22 Å, and lies 0.20 Å from a site of Sn, which in the perfect crystal has 6 neighbours at a mean 2.06 Å. One Ta has 6 O at 1.91 to 2.06 Å, and lies on a site of Sn, which in the perfect crystal has 6 neighbours at a mean 2.06 Å. The largest moments, in μB, are 0.85 on O.", "nearest_atoms_Å": ["Ga 0.08 -0.08 -1.54", "Ta -0.08 0.08 1.54", "O -0.97 0.97 0.12", "O 0.86 -0.86 -3.13", "O 1.30 1.46 -1.57", "O 0.86 -0.86 0.08", "O -1.45 -1.32 -1.57", "O -1.47 -1.36 1.62", "O 1.35 1.48 1.62", "O -0.96 0.97 3.13", "O 0.84 -0.84 3.13", "O -0.98 0.98 -3.09"]}, "Bader_charges_and_volumes_in_HSE06": "Ga +2.06 e and 7.4 Å³; Ta +3.15 e and 9.0 Å³; the perfect host's O -1.32 e and 13.1 Å³; the perfect host's Sn +2.64 e and 9.8 Å³", "elastic_dipole_eV": {"HSE06": [-6.1, -6.1, -9.5, 0.5, -0.5, -7.5], "DD-r²SCAN": [-6.4, -6.4, -9.9, 0.4, -0.4, -7.9], "HSEsol": [-6.7, -6.7, -10.3, 0.5, -0.5, -7.1]}, "relaxation_volume_Å3": {"HSE06": -5.2, "DD-r²SCAN": -5.0, "HSEsol": -5.3}, "relaxation_volume_with_the_Fermi_level_at_the_conduction_band_Å3": {"HSE06": 3.6, "DD-r²SCAN": 3.7, "HSEsol": 3.2}, "slopes_of_the_formation_energy": {"meV_per_%_of_biaxial_strain": {"(0 0 1)": {"HSE06": 57, "DD-r²SCAN": 59, "HSEsol": 61}}, "meV_per_%_of_strain_under_uniaxial_stress": {"[1 0 0]": {"HSE06": 12, "DD-r²SCAN": 12, "HSEsol": 12}}}}, {"charge": 0, "net_spin_μB": 0, "structure_in_HSE06": {"point_group_within_0.1_Å": "mm2", "in_words": "One Ga has 4 O at 1.97 to 1.99 Å and 2 O at 2.15 Å, and lies on a site of Sn, which in the perfect crystal has 6 neighbours at a mean 2.06 Å. One Ta has 6 O at 1.93 to 2.06 Å, and lies on a site of Sn, which in the perfect crystal has 6 neighbours at a mean 2.06 Å.", "nearest_atoms_Å": ["Ga 0.00 0.00 -1.58", "Ta 0.00 0.00 1.58", "O 0.91 -0.91 0.15", "O -0.91 0.91 0.15", "O -0.91 0.91 -3.07", "O 0.91 -0.91 -3.07", "O 1.40 1.40 -1.49", "O -1.40 -1.40 -1.49", "O -1.42 -1.42 1.68", "O 1.42 1.42 1.68", "O -0.90 0.90 3.19", "O 0.90 -0.90 3.19"]}, "Bader_charges_and_volumes_in_HSE06": "Ga +2.06 e and 7.4 Å³; Ta +3.14 e and 9.0 Å³", "elastic_dipole_eV": {"HSE06": [-7.7, -7.7, -11.9, 0.0, 0.0, -2.5], "DD-r²SCAN": [-8.1, -8.1, -12.4, 0.0, 0.0, -2.5], "r²SCAN": [-8.0, -8.0, -12.3, 0.0, 0.0, -2.5], "HSEsol": [-8.1, -8.1, -12.5, 0.0, 0.0, -2.5]}, "relaxation_volume_Å3": {"HSE06": -6.5, "DD-r²SCAN": -6.2, "r²SCAN": -6.9, "HSEsol": -6.5}, "slopes_of_the_formation_energy": {"meV_per_%_of_biaxial_strain": {"(0 0 1)": {"HSE06": 72, "DD-r²SCAN": 75, "r²SCAN": 74, "HSEsol": 73}}, "meV_per_%_of_strain_under_uniaxial_stress": {"[1 0 0]": {"HSE06": 15, "DD-r²SCAN": 15, "r²SCAN": 15, "HSEsol": 15}}}}], "levels": [{"transition": "(+1/0)", "above_the_valence_band_eV": {"HSE06": 0.34, "DD-r²SCAN": 0.97, "HSEsol": 0.25}, "growth_of_its_distance_from_the_valence_band_meV_per_GPa": {"HSE06": -8, "DD-r²SCAN": -8, "HSEsol": -7}, "growth_of_its_distance_from_the_conduction_band_meV_per_GPa": {"HSE06": 63, "DD-r²SCAN": 62, "HSEsol": 60}}], "agreement_of_the_methods": "Each of the defect's volumes and slopes has 3 to 4 methods. Of the 9 that aren't close to zero, they agree on every sign, and their range is a median 6% of the largest size. They agree on the order of the charges' volumes.", "series_in_HSE06": {"hydrostatic_pressure": {"volume_change_%": [-1.5, 0.0, 1.5], "pressure_GPa": [3.22, 0.0, -2.96], "band_gap_eV": [3.117, 2.944, 2.778], "charge_+1": {"change_in_formation_energy_meV": [-104, 0, 95], "the_same_at_the_conduction_band_meV": [68, 0, -71], "mean_distance_from_Ga_to_its_5_nearest_O_Å": [1.987, 1.997, 2.006], "mean_distance_from_Ta_to_its_6_nearest_O_Å": [1.988, 1.995, 2.002]}, "charge_0": {"change_in_formation_energy_meV": [-129, 0, 122], "mean_distance_from_Ga_to_its_6_nearest_O_Å": [2.022, 2.035, 2.048], "mean_distance_from_Ta_to_its_6_nearest_O_Å": [1.99, 1.997, 2.004]}, "(+1/0)_above_the_valence_band_eV": [0.314, 0.339, 0.366]}, "biaxial_strain_on_(0 0 1)": {"strain_%": [-2.0, -1.0, 0.0, 1.0, 2.0], "stress_GPa": [-6.99, -3.38, 0.0, 3.14, 6.02], "volume_change_per_unit_strain": 1.32, "band_gap_eV": [3.184, 3.058, 2.944, 2.844, 2.76], "rise_of_the_valence_top_beyond_its_mean_slope_meV": [-8, -2, 0, -2, -9], "charge_+1": {"change_in_formation_energy_meV": [-136, -62, 0, 49, 84], "the_same_at_the_conduction_band_meV": [103, 52, 0, -51, -100], "mean_distance_from_Ga_to_its_5_nearest_O_Å": [1.98, 1.988, 1.997, 2.006, 2.015], "mean_distance_from_Ta_to_its_6_nearest_O_Å": [1.984, 1.99, 1.995, 2.0, 2.005]}, "charge_0": {"change_in_formation_energy_meV": [-164, -77, 0, 67, 122], "mean_distance_from_Ga_to_its_6_nearest_O_Å": [2.022, 2.028, 2.035, 2.041, 2.048], "mean_distance_from_Ta_to_its_6_nearest_O_Å": [1.987, 1.992, 1.997, 2.002, 2.008]}, "(+1/0)_above_the_valence_band_eV": [0.312, 0.324, 0.339, 0.357, 0.377]}, "uniaxial_stress_along_[1 0 0]": {"strain_%": [-1.0, 0.0, 1.0], "stress_GPa": [-1.34, 0.0, 1.36], "volume_change_per_unit_strain": 0.27, "band_gap_eV": [2.968, 2.944, 2.923], "charge_+1": {"change_in_formation_energy_meV": [-15, 0, 9], "the_same_at_the_conduction_band_meV": [9, 0, -12], "mean_distance_from_Ga_to_its_5_nearest_O_Å": [1.995, 1.997, 1.999], "mean_distance_from_Ta_to_its_6_nearest_O_Å": [1.994, 1.995, 1.996]}, "charge_0": {"change_in_formation_energy_meV": [-14, 0, 16], "mean_distance_from_Ga_to_its_6_nearest_O_Å": [2.034, 2.035, 2.036], "mean_distance_from_Ta_to_its_6_nearest_O_Å": [1.996, 1.997, 1.998]}, "(+1/0)_above_the_valence_band_eV": [0.34, 0.339, 0.346]}}, "run_times": ["HSE06 relaxation and search for lower states of the perfect supercell, in the DFT code (120 atoms): 27 s on one H200.", "HSE06 relaxation and search for lower states, in the DFT code, 2 runs (120 atoms): 31 to 35 s each on one H100.", "HSE06 relaxations and searches for lower states under strain of the perfect supercell, in the DFT code, 2 runs (120 atoms): 42 to 43 s each on one H200.", "HSE06 relaxations and searches for lower states under strain of the perfect supercell, in the DFT code (120 atoms): 67 s on one H100.", "HSE06 relaxations and searches for lower states under strain, in the DFT code, 2 runs (120 atoms): 159 to 178 s each on one H100.", "DD-r²SCAN relaxation and search for lower states of the perfect supercell, in the DFT code (120 atoms): 31 s on one H200.", "DD-r²SCAN relaxation and search for lower states, in the DFT code, 2 runs (120 atoms): 34 to 42 s each on one H100.", "r²SCAN relaxation and search for lower states of the perfect supercell, in the DFT code (120 atoms): 69 s on 8 vCPUs (AMD EPYC).", "r²SCAN relaxation and search for lower states, in the DFT code, 2 runs (120 atoms): 164 to 399 s each on 8 vCPUs (AMD EPYC 9755).", "HSEsol relaxation and search for lower states of the perfect supercell, in the DFT code (120 atoms): 30 s on one H200.", "HSEsol relaxation and search for lower states, in the DFT code, 2 runs (120 atoms): 38 to 42 s each on one H100."]}